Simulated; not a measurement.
{"formula": "BaPt2Cu3", "space_group": "P6/mmm", "property": "Bader charges", "method": {"name": "r²SCAN, with Bader's analysis of the density", "program": "our DFT code", "known_error": "In our tests on over 100 crystals, our DFT code's and VASP's mean charges of an element differed by 0.01 e in the median, and by about 0.3 e at most, in perchlorates, where our DFT code's match a calculation with all the electrons."}, "notes": ["A Bader charge is not an oxidation state: in a salt it's usually smaller, and in an alloy it also counts how the atoms share the space.", "Our own script averages the atoms' charges, and gives any maximum of the density on a bond between two like atoms of a non-metal or metalloid to those atoms.", "Electrons between the atoms, as in an electride, count as an atom's unless the density has a maximum there.", "The values leave out spin–orbit coupling."], "structure": {"cell": {"a": 5.516, "c": 4.068}, "sites": [["Ba", "1a", 0, 0, 0], ["Pt", "2c", "1/3", "2/3", 0], ["Cu", "3g", 0.5, 0, 0.5]], "relaxed_in": "r²SCAN", "starting_structure": "a guess, made by putting other elements into a known structure and scaling its cell"}, "values": {"mean_charges_e": {"Ba": 1.27, "Pt": -0.79, "Cu": 0.11}, "mean_basin_volumes_Å3": {"Ba": 23.3, "Pt": 20.8, "Cu": 14.1}}, "ground_state": {"method": "r²SCAN", "program": "our DFT code", "energy_above_hull_meV_per_atom": 130, "magnetic_order": "none"}, "run_times": {"this_property": ["Our DFT code, r²SCAN single point with Bader charges (6 atoms, 972 k-points): 22 s on 4 vCPUs (AMD EPYC)."]}}